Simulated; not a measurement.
{"formula": "YRh4Ga2", "space_group": "Pnma", "property": "Bader charges", "method": {"name": "r²SCAN, with Bader's analysis of the density", "program": "our DFT code", "known_error": "In our tests on over 100 crystals, our DFT code's and VASP's mean charges of an element differed by 0.01 e in the median, and by about 0.3 e at most, in perchlorates, where our DFT code's match a calculation with all the electrons."}, "notes": ["Sites are numbered by element in the order of the structure's list, and are given only where an element's atoms differ by 0.05 e or more.", "A Bader charge is not an oxidation state: in a salt it's usually smaller, and in an alloy it also counts how the atoms share the space.", "Our own script averages the atoms' charges, and gives any maximum of the density on a bond between two like atoms of a non-metal or metalloid to those atoms.", "Electrons between the atoms, as in an electride, count as an atom's unless the density has a maximum there."], "values": {"mean_charges_e": {"Y": 1.75, "Rh": -0.66, "Ga": 0.44}, "charges_of_unlike_sites_e": {"Rh1": -0.74, "Rh2": -0.6, "Rh3": -0.69, "Rh4": -0.61, "Ga1": 0.38, "Ga2": 0.5}, "mean_basin_volumes_Å3": {"Y": 13.5, "Rh": 17.9, "Ga": 11.9}}, "structure": {"cell": {"a": 11.247, "b": 4.219, "c": 9.184}, "sites": [["Y", "4c", 0.1736, 0.25, 0.1458], ["Rh", "4c", 0.0011, 0.25, 0.879], ["Rh", "4c", 0.1579, 0.25, 0.4989], ["Rh", "4c", 0.2259, 0.25, 0.7989], ["Rh", "4c", 0.4387, 0.25, 0.1663], ["Ga", "4c", 0.3657, 0.25, 0.4117], ["Ga", "4c", 0.4383, 0.25, 0.8874]], "relaxed_in": "r²SCAN", "starting_structure": "a guess, made by putting other elements into another crystal's structure, and relaxing or resizing it with learned potentials"}, "ground_state": {"method": "r²SCAN", "program": "our DFT code", "energy_above_hull_meV_per_atom": 0, "magnetic_order": "none"}, "run_times": {"this_property": ["Our DFT code, r²SCAN single point with Bader charges (28 atoms, 216 k-points): 88 s on 16 vCPUs (Intel Xeon)."]}}